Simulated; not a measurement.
{"material": "amorphous Si₇₉Mg₂₁ oxide", "family": "silicate, aluminate and oxynitride glasses", "design": {"Al": 0, "Mg": 21, "Sr": 0, "La": 0, "Y": 0, "Sc": 0, "Ta": 0, "Ti": 0, "nitrogen": 0}, "nominal_atomic_percent": {"Si": 28.32, "Mg": 7.53, "O": 64.16}, "method": "One small cell of this glass, which a learned potential quenched from the melt. r²SCAN in the DFT code relaxed the atoms without spin, in a cell whose volume the potential had set, and HSE06 was run on the result. A gap lies between a cell's highest filled and lowest empty levels at Γ, so tail and defect states count. The formation energy is from the elements' crystals and O₂ and N₂ molecules, with no correction. The quench is many orders of magnitude faster than any real melt's, and the glass has no hydrogen or pores, so a deposited film may be denser or lighter. This composition may crystallise or unmix when it is really melted.", "check_against_measurements": "None of these values has been checked against measurements.", "atoms_in_the_cell": {"Mg": 6, "O": 52, "Si": 23}, "shows_crystalline_order": false, "formation_energy_ev_per_atom": -2.904, "r2scan_gap_ev": 4.515, "hse06_gap_ev": 5.605, "relaxation": {"converged": true, "steps": 5, "energy_change_ev": -0.086, "largest_force_left_ev_per_angstrom": 0.057}, "structure_from_the_learned_potential": {"cubic_cell_side_angstrom": 10.51, "positions_angstrom": {"Mg": [[0.151, 0.902, 6.737], [8.407, 6.698, 8.44], [0.51, 8.492, 7.473], [2.587, 10.509, 5.015], [10.305, 7.834, 0.253], [8.571, 7.691, 3.435]], "O": [[3.756, 7.844, 10.119], [7.264, 2.849, 3.133], [0.923, 4.618, 3.227], [1.138, 6.612, 5.937], [2.726, 3.372, 7.837], [9.939, 10.078, 7.921], [5.032, 5.905, 5.551], [1.16, 3.788, 5.694], [2.774, 7.862, 4.062], [2.555, 0.706, 3.28], [7.041, 5.892, 7.201], [2.345, 6.513, 1.943], [5.442, 1.435, 9.841], [0.322, 7.179, 3.517], [2.31, 9.107, 1.716], [9.617, 8.947, 1.828], [7.294, 7.373, 4.887], [8.867, 0.99, 2.364], [9.442, 7.412, 6.841], [6.225, 3.672, 6.048], [9.91, 2.47, 7.343], [7.921, 6.546, 2.124], [5.062, 2.371, 1.751], [4.634, 7.917, 2.034], [9.773, 2.741, 4.068], [7.298, 10.351, 8.661], [0.712, 0.572, 1.341], [0.028, 5.845, 1.065], [9.151, 0.215, 10.396], [6.144, 6.873, 0.084], [10.083, 3.73, 9.737], [2.954, 5.67, 8.994], [9.608, 5.191, 5.076], [7.782, 3.686, 8.284], [9.228, 3.624, 1.654], [1.169, 7.685, 9.264], [3.69, 3.476, 5.459], [3.185, 0.906, 0.661], [1.974, 1.411, 6.221], [4.703, 9.987, 8.326], [5.688, 7.991, 7.0], [0.971, 9.189, 5.483], [8.863, 8.273, 9.479], [3.675, 3.385, 10.254], [5.185, 4.363, 8.368], [6.384, 4.531, 1.229], [5.195, 4.283, 3.561], [8.343, 5.522, 10.31], [5.78, 9.47, 0.164], [9.893, 5.156, 7.708], [4.095, 9.719, 5.765], [3.085, 8.039, 7.603]], "Si": [[3.638, 4.212, 8.867], [9.71, 10.504, 1.396], [3.074, 7.892, 2.45], [9.43, 3.64, 8.224], [2.41, 2.958, 6.311], [0.918, 6.01, 2.458], [8.803, 9.857, 9.069], [4.316, 2.02, 0.363], [2.726, 7.279, 9.02], [4.387, 8.969, 7.098], [6.54, 4.33, 7.505], [8.789, 2.531, 2.779], [7.143, 5.919, 0.927], [5.094, 8.042, 0.459], [0.119, 4.029, 4.517], [5.009, 4.325, 5.146], [2.227, 0.252, 1.814], [9.572, 4.612, 0.452], [1.307, 7.776, 4.774], [10.129, 6.056, 6.359], [5.976, 3.503, 2.406], [6.299, 6.876, 6.003], [5.832, 10.449, 9.358]]}}, "structure_relaxed_by_dft": {"cubic_cell_side_angstrom": 10.51, "positions_angstrom": {"Mg": [[0.213, 0.916, 6.849], [8.383, 6.73, 8.407], [0.528, 8.468, 7.472], [2.616, 0.027, 5.0], [10.266, 7.822, 0.257], [8.503, 7.764, 3.392]], "O": [[3.733, 7.868, 10.14], [7.255, 2.836, 3.121], [0.906, 4.617, 3.229], [1.148, 6.612, 5.945], [2.715, 3.391, 7.831], [9.956, 10.054, 7.934], [5.041, 5.895, 5.532], [1.171, 3.789, 5.679], [2.781, 7.858, 4.053], [2.556, 0.741, 3.277], [7.05, 5.89, 7.168], [2.326, 6.518, 1.927], [5.455, 1.417, 9.845], [0.32, 7.192, 3.529], [2.324, 9.119, 1.73], [9.59, 8.954, 1.829], [7.282, 7.406, 4.874], [8.874, 0.98, 2.361], [9.446, 7.417, 6.838], [6.246, 3.663, 6.026], [9.924, 2.481, 7.361], [7.884, 6.547, 2.135], [5.049, 2.355, 1.751], [4.64, 7.887, 2.041], [9.765, 2.742, 4.059], [7.304, 10.336, 8.657], [0.722, 0.563, 1.343], [0.007, 5.858, 1.085], [9.173, 0.202, 10.39], [6.126, 6.865, 0.078], [10.079, 3.74, 9.747], [2.984, 5.676, 9.003], [9.607, 5.178, 5.099], [7.795, 3.698, 8.279], [9.217, 3.62, 1.655], [1.155, 7.657, 9.289], [3.702, 3.458, 5.451], [3.197, 0.893, 0.651], [1.991, 1.414, 6.232], [4.702, 9.966, 8.334], [5.669, 7.977, 6.997], [1.005, 9.18, 5.499], [8.844, 8.271, 9.48], [3.693, 3.369, 10.236], [5.194, 4.36, 8.339], [6.373, 4.52, 1.218], [5.195, 4.279, 3.548], [8.331, 5.533, 10.322], [5.795, 9.457, 0.168], [9.901, 5.173, 7.713], [4.073, 9.704, 5.772], [3.056, 8.051, 7.625]], "Si": [[3.656, 4.213, 8.855], [9.725, 10.506, 1.388], [3.075, 7.888, 2.443], [9.441, 3.66, 8.23], [2.424, 2.962, 6.303], [0.902, 6.018, 2.474], [8.806, 9.853, 9.069], [4.325, 2.004, 0.353], [2.717, 7.279, 9.038], [4.374, 8.96, 7.099], [6.554, 4.331, 7.474], [8.783, 2.521, 2.779], [7.122, 5.921, 0.934], [5.086, 8.043, 0.469], [0.108, 4.027, 4.524], [5.025, 4.316, 5.136], [2.241, 0.265, 1.822], [9.553, 4.62, 0.463], [1.332, 7.776, 4.785], [10.134, 6.062, 6.358], [5.969, 3.492, 2.395], [6.289, 6.887, 5.974], [5.838, 10.43, 9.357]]}}, "run_times": ["a learned potential's quench at 7 K/ps in LAMMPS, 4 melts to a run, 4 runs (399 atoms): 4,637 to 5,156 s each on 4 vCPUs (AMD EPYC).", "a learned potential's quench of 6 small cells in LAMMPS (81 atoms): 271 s on 4 vCPUs (AMD EPYC).", "r²SCAN relaxation, 6 runs (78 to 81 atoms): 20 to 71 s each on 16 vCPUs (AMD EPYC, Intel Xeon).", "r²SCAN single point, 6 runs (78 to 81 atoms): 6 to 17 s each on 16 vCPUs (AMD EPYC, Intel Xeon).", "HSE06 single point, 6 runs (78 to 81 atoms): 14 to 53 s each on 16 vCPUs (AMD EPYC, Intel Xeon)."]}